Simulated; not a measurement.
{"property": "wetting of a surface by a metal: the energies of its first pseudomorphic layers", "metal": "Ir", "substrate": "Al(111)", "series": ["Whole layers on Al(111), by the metal", "Whole layers of Ir, by the substrate"], "slab": "The slab was cut from the bulk crystal, and its lowest 2 atoms are held. Its cell has 8 atoms.", "method": "Plane-wave PAW DFT, with a dipole correction, a 17×17 k-mesh and 0.15 eV of Gaussian smearing, from which the energies are extrapolated to none. r²SCAN+rVV10 (cutoff 570 eV) chose the structures. PBEsol (420 eV), rev-vdW-DF2 (420 eV) and RPBE (420 eV) relaxed those again wherever they give a value, with no wider search. Each of these has its own lattice constant. In the DFT code each final energy had a search for lower electronic states with collinear spins, which doesn't try every magnetic order. There is no spin–orbit, zero-point or thermal term, and no vibrations were calculated. The free atom is in each method's lowest state, which needn't be the real atom's.", "search": "Each layer has one atom in the face's smallest cell. It was relaxed from each deep hollow of the best stack so far. Each method then relaxed the best again from a shifted start with no symmetry, while the other places may be saddles. The buried layer began as the first, with its atom and the substrate's top one swapped. The face's smallest cell allows nothing with a longer period, such as a slightly denser or looser layer, a dislocation, a ripple, or an alloy or antiferromagnetic order within a layer, any of which could lie lower. The clean face is unreconstructed too, which favours wetting where the real one reconstructs.", "definitions": "A layer's energy is the best stack's with it less the best without it, for each atom, over the unstrained bulk metal. If the first is negative, a whole layer is lower than large islands on this bare surface, so the metal wets it in equilibrium. If it's positive, this pseudomorphic layer alone doesn't wet.", "known_errors": "This method missed our own mark against measurements. In r²SCAN+rVV10 the first layer's sign gave the observed growth in 29 of 35 pairs, and wrongly said 'wets' in 1 and 'does not wet' in 5, while guessing that metals alone are wetted gets 29. Most of the latter misses are cobalt's. Real growth needn't be in equilibrium, and no nitride or carbide was among those pairs. On twelve of their own faces, metals' layers, which should be zero, were within 0.04 eV of it (about 1% of their cohesive energies). The smallest cell can hold a layer that isn't stable. Growing a stack layer by layer can miss a lower one. ", "layers'_energies_over_the_bulk_metal_eV": {"layer 1": {"r²SCAN+rVV10": -0.28, "PBEsol": -0.2, "rev-vdW-DF2": -0.23, "RPBE": -0.38}, "layer 2": {"r²SCAN+rVV10": 0.74, "PBEsol": 0.72, "rev-vdW-DF2": 0.71, "RPBE": 0.69}, "layer 3": {"r²SCAN+rVV10": 0.01, "PBEsol": 0.04, "rev-vdW-DF2": 0.04, "RPBE": 0.02}}, "agreement_on_the_sign": {"layer 1": "all 4 methods agree", "layer 2": "all 4 methods agree", "layer 3": "too close to tell, as a value is within 0.04 eV of zero"}, "first_layer's_change_of_the_surface_energy_J_per_m2": {"r²SCAN+rVV10": -0.64, "PBEsol": -0.47, "rev-vdW-DF2": -0.51, "RPBE": -0.85}, "first_layer's_binding_against_free_atoms_eV": {"r²SCAN+rVV10": 7.85, "PBEsol": 8.58, "rev-vdW-DF2": 7.93, "RPBE": 6.91}, "first_layer_buried_under_the_substrate's_top_layer_over_lying_on_it_eV": {"r²SCAN+rVV10": -0.91, "PBEsol": -0.92, "rev-vdW-DF2": -0.9, "RPBE": -0.75}, "free_atom's_unpaired_electrons": {"r²SCAN+rVV10": 3.0, "PBEsol": 3.0, "rev-vdW-DF2": 3.0, "RPBE": 3.0}, "bulk_metal_cohesive_energy_eV": {"r²SCAN+rVV10": 7.58, "PBEsol": 8.38, "rev-vdW-DF2": 7.71, "RPBE": 6.53}, "in_r²SCAN+rVV10": {"surface_cell_ang": [[2.821, 0.0], [1.41, 2.443]], "bulk_metal": "fcc, with a = 3.834 Å", "principal_strains_of_the_layers_percent": {"against its own fcc (111)": [4.1, 4.1]}, "clean_slab": {"work_function_eV": 4.18}, "with 1 layer": {"neighbours_beneath_from_the_first_layer_up": ["3 Al at 2.47 Å, and straight above Al at a depth of 6.44 Å"], "top_layer's_other_places_over_this_one_eV": {"3 Al at 2.47 Å, and straight above Al at a depth of 4.16 Å": 0.09}, "Hirshfeld_moments_from_the_first_layer_up_muB": [0.0], "top_layer's_d_band_centre_within_-10_to_8_eV_of_the_Fermi_level_eV": -2.01, "work_function_eV": 4.99, "atoms_ang": ["Al 1.410 0.814 2.000", "Al 2.821 1.629 4.303", "Al 0.000 0.001 6.602", "Al 1.410 0.816 8.913", "Al 2.821 1.631 11.213", "Al 0.000 0.004 13.519", "Al 1.410 0.819 15.819", "Al 2.821 1.634 18.100", "Ir 4.232 2.448 19.961"]}, "with 2 layers": {"neighbours_beneath_from_the_first_layer_up": ["3 Al at 2.55 Å, and straight above Al at a depth of 6.53 Å", "3 Ir at 2.69 Å, and straight above Al at a depth of 4.10 Å"], "top_layer's_other_places_over_this_one_eV": {"3 Ir at 2.70 Å, and straight above Al at a depth of 6.40 Å": 0.05}, "Hirshfeld_moments_from_the_first_layer_up_muB": [0.11, 0.27], "top_layer's_d_band_centre_within_-10_to_8_eV_of_the_Fermi_level_eV": -2.05, "work_function_eV": 5.85, "atoms_ang": ["Al 1.410 0.814 2.000", "Al 2.821 1.629 4.303", "Al 0.000 -0.001 6.604", "Al 1.410 0.813 8.914", "Al 2.821 1.626 11.219", "Al 0.000 -0.004 13.530", "Al 1.410 0.810 15.817", "Al 2.821 1.624 18.094", "Ir 4.232 2.438 20.057", "Ir 7.052 4.066 22.197"]}, "with 3 layers": {"neighbours_beneath_from_the_first_layer_up": ["3 Al at 2.54 Å, and straight above Al at a depth of 6.54 Å", "3 Ir at 2.73 Å, and straight above Al at a depth of 4.15 Å", "3 Ir at 2.66 Å, and straight above Al at a depth of 8.53 Å"], "top_layer's_other_places_over_this_one_eV": {"3 Ir at 2.66 Å, and straight above Ir at a depth of 4.31 Å": 0.1}, "Hirshfeld_moments_from_the_first_layer_up_muB": [0.0, 0.0, 0.0], "top_layer's_d_band_centre_within_-10_to_8_eV_of_the_Fermi_level_eV": -2.13, "work_function_eV": 5.58, "atoms_ang": ["Al 1.410 0.814 2.000", "Al 2.821 1.629 4.303", "Al 0.000 0.000 6.603", "Al 1.410 0.814 8.912", "Al 2.821 1.627 11.214", "Al 0.000 -0.002 13.526", "Al 1.410 0.812 15.820", "Al 2.821 1.626 18.109", "Ir 4.232 2.440 20.062", "Ir 7.052 4.069 22.257", "Ir 9.874 5.698 24.353"]}, "with the buried layer": {"top_atoms_ang": ["Al 0.000 -0.002 13.502", "Al 1.410 0.812 15.795", "Ir 2.821 1.626 17.782", "Al 5.642 3.255 19.797"]}}, "run_times": ["r²SCAN+rVV10 relaxation of a bulk metal in the DFT code, 2 runs (1 atoms): 7 to 12 s each on 8 vCPUs (AMD EPYC).", "r²SCAN+rVV10 relaxation of a clean slab (8 atoms): 24 s on 16 vCPUs (AMD EPYC).", "r²SCAN+rVV10 relaxation of whole layers, with the search for lower states, in the DFT code, 8 runs (9 to 11 atoms): 95 to 341 s each on 8 vCPUs (AMD EPYC).", "r²SCAN+rVV10 relaxation of whole layers from a shifted start, with no symmetry, in the DFT code, 4 runs (9 to 11 atoms): 33 to 190 s each on 8 vCPUs (AMD EPYC).", "PBEsol relaxation of a bulk metal in the DFT code, 2 runs (1 atoms): 5 to 8 s each on 8 vCPUs (AMD EPYC).", "PBEsol relaxation of a clean slab (8 atoms): 3 s on 16 vCPUs (AMD EPYC).", "PBEsol relaxation of whole layers, with the search for lower states, in the DFT code, 4 runs (9 to 11 atoms): 29 to 74 s each on 8 vCPUs (AMD EPYC).", "PBEsol relaxation of whole layers from a shifted start, with no symmetry, in the DFT code, 4 runs (9 to 11 atoms): 16 to 37 s each on 8 vCPUs (AMD EPYC).", "rev-vdW-DF2 relaxation of a bulk metal in the DFT code, 2 runs (1 atoms): 6 to 7 s each on 8 vCPUs (AMD EPYC).", "rev-vdW-DF2 relaxation of a clean slab (8 atoms): 5 s on 16 vCPUs (AMD EPYC).", "rev-vdW-DF2 relaxation of whole layers, with the search for lower states, in the DFT code, 4 runs (9 to 11 atoms): 31 to 88 s each on 8 vCPUs (AMD EPYC).", "rev-vdW-DF2 relaxation of whole layers from a shifted start, with no symmetry, in the DFT code, 4 runs (9 to 11 atoms): 25 to 79 s each on 8 vCPUs (AMD EPYC).", "RPBE relaxation of a bulk metal in the DFT code, 2 runs (1 atoms): 6 to 9 s each on 8 vCPUs (AMD EPYC).", "RPBE relaxation of a clean slab (8 atoms): 4 s on 16 vCPUs (AMD EPYC).", "RPBE relaxation of whole layers, with the search for lower states, in the DFT code, 4 runs (9 to 11 atoms): 28 to 122 s each on 8 vCPUs (AMD EPYC).", "RPBE relaxation of whole layers from a shifted start, with no symmetry, in the DFT code, 4 runs (9 to 11 atoms): 26 to 53 s each on 8 vCPUs (AMD EPYC).", "r²SCAN+rVV10 single point of a clean slab, with the search for lower states, in the DFT code (8 atoms): 35 s on 16 vCPUs (AMD EPYC).", "r²SCAN+rVV10 states of a free atom in the DFT code (1 atoms): 242 s on 8 vCPUs (AMD EPYC).", "PBEsol single point of a clean slab, with the search for lower states, in the DFT code (8 atoms): 18 s on 16 vCPUs (AMD EPYC).", "PBEsol states of a free atom in the DFT code (1 atoms): 30 s on 8 vCPUs (AMD EPYC).", "rev-vdW-DF2 single point of a clean slab, with the search for lower states, in the DFT code (8 atoms): 20 s on 16 vCPUs (AMD EPYC).", "rev-vdW-DF2 states of a free atom in the DFT code (1 atoms): 164 s on 8 vCPUs (AMD EPYC).", "RPBE single point of a clean slab, with the search for lower states, in the DFT code (8 atoms): 19 s on 16 vCPUs (AMD EPYC).", "RPBE states of a free atom in the DFT code (1 atoms): 49 s on 8 vCPUs (AMD EPYC)."]}